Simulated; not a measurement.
{"formula": "Sr6Ta2O11", "space_group": "P1", "property": "Raman spectrum", "method": {"name": "harmonic modes at Γ, from force constants, Born charges and Raman tensors by perturbation theory in r²SCAN, with Placzek's formula for a powder's areas at 532 nm and 300 K, off resonance", "program": "The DFT code, with our own scripts for the modes, their symmetries and their areas", "known_error": "In our tests on 40 insulators, half of 110 measured Raman lines were met within 1.4%, and nine in ten within 7%; the line of largest area was the one that is measured strongest in 8 of 10 crystals (whose spectra we took from memory), and no efficiency was set against a measured one."}, "notes": ["Strongest means of largest area. Widths aren't calculated, and a narrow line may stand taller.", "Only a few kinds of bond are examined in naming a mode's motion, so it may also stretch others.", "Polar modes are given at their transverse frequencies, with only the Raman area that is scattered within about 15 cm⁻¹ of those. Their longitudinal and oblique waves scatter at other frequencies, and are left out of the lines, the total and the shares.", "Stability away from Γ wasn't calculated.", "The values leave out spin–orbit coupling.", "The remaining notes are on the crystal's structure and ground state.", "In a wide-gap oxide of Ti, V, Nb, Ta, Mo or W, the gap in r²SCAN is typically 0 to 15% below the measured edge of absorption, by our tests."], "caution": "Some of these results are doubtful; see the notes after them.", "values": {"lines_allowed_by_symmetry": 111, "strongest_line_cm-1": 796, "strongest_line_percent_of_area": 11, "strongest_line_efficiency_1e-9_per_cm_per_sr": 28, "total_efficiency_1e-9_per_cm_per_sr": 250, "lines": [{"frequency_cm-1": 43, "symmetry": "A", "area_percent_of_strongest": null, "kinetic_energy_and_motion": "Sr 54%, Ta 31%"}, {"frequency_cm-1": 45, "symmetry": "A", "area_percent_of_strongest": null, "kinetic_energy_and_motion": "Sr 56%, Ta 30%"}, {"frequency_cm-1": 51, "symmetry": "A", "area_percent_of_strongest": 2, "kinetic_energy_and_motion": "Sr 48%, Ta 35%, O 17%"}, {"frequency_cm-1": 53, "symmetry": "A", "area_percent_of_strongest": 2, "kinetic_energy_and_motion": "Sr 48%, Ta 36%, O 16%"}, {"frequency_cm-1": 77, "symmetry": "A", "area_percent_of_strongest": 3, "kinetic_energy_and_motion": "Sr 48%, Ta 36%, O 16%"}, {"frequency_cm-1": 82, "symmetry": "A", "area_percent_of_strongest": 2, "kinetic_energy_and_motion": "Sr 55%, Ta 30%"}, {"frequency_cm-1": 84, "symmetry": "A", "area_percent_of_strongest": 2, "kinetic_energy_and_motion": "Sr 62%, Ta 20%, O 18%"}, {"frequency_cm-1": 89, "symmetry": "A", "area_percent_of_strongest": 2, "kinetic_energy_and_motion": "Sr 82%"}, {"frequency_cm-1": 91, "symmetry": "A", "area_percent_of_strongest": 1, "kinetic_energy_and_motion": "Sr 82%"}, {"frequency_cm-1": 95, "symmetry": "A", "area_percent_of_strongest": 16, "kinetic_energy_and_motion": "Sr 82%"}, {"frequency_cm-1": 100, "symmetry": "A", "area_percent_of_strongest": 4, "kinetic_energy_and_motion": "Sr 59%, Ta 28%"}, {"frequency_cm-1": 102, "symmetry": "A", "area_percent_of_strongest": 2, "kinetic_energy_and_motion": "Sr 60%, Ta 29%"}, {"frequency_cm-1": 105, "symmetry": "A", "area_percent_of_strongest": 7, "kinetic_energy_and_motion": "Sr 69%, Ta 22%"}, {"frequency_cm-1": 106, "symmetry": "A", "area_percent_of_strongest": 2, "kinetic_energy_and_motion": "Sr 75%, Ta 16%"}, {"frequency_cm-1": 111, "symmetry": "A", "area_percent_of_strongest": 1, "kinetic_energy_and_motion": "Sr 62%, Ta 22%, O 17%"}, {"frequency_cm-1": 113, "symmetry": "A", "area_percent_of_strongest": 3, "kinetic_energy_and_motion": "Sr 75%"}, {"frequency_cm-1": 120, "symmetry": "A", "area_percent_of_strongest": 13, "kinetic_energy_and_motion": "Sr 64%, Ta 19%, O 17%"}, {"frequency_cm-1": 124, "symmetry": "A", "area_percent_of_strongest": 6, "kinetic_energy_and_motion": "Sr 63%, Ta 24%"}, {"frequency_cm-1": 126, "symmetry": "A", "area_percent_of_strongest": 15, "kinetic_energy_and_motion": "Sr 79%"}, {"frequency_cm-1": 131, "symmetry": "A", "area_percent_of_strongest": 5, "kinetic_energy_and_motion": "Sr 67%, O 22%"}, {"frequency_cm-1": 133, "symmetry": "A", "area_percent_of_strongest": 11, "kinetic_energy_and_motion": "Sr 61%, Ta 25%"}, {"frequency_cm-1": 135, "symmetry": "A", "area_percent_of_strongest": 16, "kinetic_energy_and_motion": "Sr 82%"}, {"frequency_cm-1": 137, "symmetry": "A", "area_percent_of_strongest": 5, "kinetic_energy_and_motion": "Sr 71%, O 18%"}, {"frequency_cm-1": 140, "symmetry": "A", "area_percent_of_strongest": 5, "kinetic_energy_and_motion": "Sr 82%"}, {"frequency_cm-1": 140, "symmetry": "A", "area_percent_of_strongest": 6, "kinetic_energy_and_motion": "Sr 67%, Ta 23%"}, {"frequency_cm-1": 142, "symmetry": "A", "area_percent_of_strongest": 11, "kinetic_energy_and_motion": "Ta 40%, Sr 39%, O 21%"}, {"frequency_cm-1": 146, "symmetry": "A", "area_percent_of_strongest": 20, "kinetic_energy_and_motion": "Sr 75%, O 18%"}, {"frequency_cm-1": 149, "symmetry": "A", "area_percent_of_strongest": 12, "kinetic_energy_and_motion": "Sr 89%"}, {"frequency_cm-1": 151, "symmetry": "A", "area_percent_of_strongest": 12, "kinetic_energy_and_motion": "Sr 77%, O 17%"}, {"frequency_cm-1": 152, "symmetry": "A", "area_percent_of_strongest": 10, "kinetic_energy_and_motion": "Sr 65%, O 19%, Ta 16%"}, {"frequency_cm-1": 156, "symmetry": "A", "area_percent_of_strongest": 3, "kinetic_energy_and_motion": "Sr 66%, O 18%, Ta 16%"}, {"frequency_cm-1": 156, "symmetry": "A", "area_percent_of_strongest": 3, "kinetic_energy_and_motion": "Sr 61%, O 28%"}, {"frequency_cm-1": 158, "symmetry": "A", "area_percent_of_strongest": 7, "kinetic_energy_and_motion": "Sr 71%, O 21%"}, {"frequency_cm-1": 159, "symmetry": "A", "area_percent_of_strongest": 12, "kinetic_energy_and_motion": "Sr 60%, O 39%"}, {"frequency_cm-1": 162, "symmetry": "A", "area_percent_of_strongest": 3, "kinetic_energy_and_motion": "Sr 76%, O 18%"}, {"frequency_cm-1": 165, "symmetry": "A", "area_percent_of_strongest": 4, "kinetic_energy_and_motion": "Sr 72%, O 22%"}, {"frequency_cm-1": 168, "symmetry": "A", "area_percent_of_strongest": 4, "kinetic_energy_and_motion": "Sr 61%, O 33%"}, {"frequency_cm-1": 169, "symmetry": "A", "area_percent_of_strongest": 2, "kinetic_energy_and_motion": "Sr 65%, O 27%"}, {"frequency_cm-1": 171, "symmetry": "A", "area_percent_of_strongest": 4, "kinetic_energy_and_motion": "Sr 53%, O 35%"}, {"frequency_cm-1": 172, "symmetry": "A", "area_percent_of_strongest": 3, "kinetic_energy_and_motion": "Sr 63%, O 25%"}, {"frequency_cm-1": 178, "symmetry": "A", "area_percent_of_strongest": 3, "kinetic_energy_and_motion": "Sr 60%, O 34%"}, {"frequency_cm-1": 180, "symmetry": "A", "area_percent_of_strongest": 3, "kinetic_energy_and_motion": "Sr 68%, O 22%"}, {"frequency_cm-1": 182, "symmetry": "A", "area_percent_of_strongest": 4, "kinetic_energy_and_motion": "Sr 76%, O 21%"}, {"frequency_cm-1": 187, "symmetry": "A", "area_percent_of_strongest": 2, "kinetic_energy_and_motion": "Sr 56%, O 36%"}, {"frequency_cm-1": 190, "symmetry": "A", "area_percent_of_strongest": 6, "kinetic_energy_and_motion": "O 53%, Sr 43%"}, {"frequency_cm-1": 192, "symmetry": "A", "area_percent_of_strongest": 7, "kinetic_energy_and_motion": "Sr 57%, O 38%"}, {"frequency_cm-1": 195, "symmetry": "A", "area_percent_of_strongest": 5, "kinetic_energy_and_motion": "O 51%, Sr 40%"}, {"frequency_cm-1": 198, "symmetry": "A", "area_percent_of_strongest": 5, "kinetic_energy_and_motion": "O 64%, Sr 26%"}, {"frequency_cm-1": 201, "symmetry": "A", "area_percent_of_strongest": 3, "kinetic_energy_and_motion": "O 70%, Sr 23%"}, {"frequency_cm-1": 205, "symmetry": "A", "area_percent_of_strongest": 3, "kinetic_energy_and_motion": "O 46%, Sr 39%, Ta 15%"}, {"frequency_cm-1": 208, "symmetry": "A", "area_percent_of_strongest": 4, "kinetic_energy_and_motion": "O 48%, Sr 44%"}, {"frequency_cm-1": 212, "symmetry": "A", "area_percent_of_strongest": 8, "kinetic_energy_and_motion": "O 53%, Sr 44%"}, {"frequency_cm-1": 216, "symmetry": "A", "area_percent_of_strongest": 11, "kinetic_energy_and_motion": "O 64%, Sr 34%"}, {"frequency_cm-1": 219, "symmetry": "A", "area_percent_of_strongest": 11, "kinetic_energy_and_motion": "O 72%, Sr 18%"}, {"frequency_cm-1": 224, "symmetry": "A", "area_percent_of_strongest": 6, "kinetic_energy_and_motion": "O 69%, Sr 19%"}, {"frequency_cm-1": 228, "symmetry": "A", "area_percent_of_strongest": 4, "kinetic_energy_and_motion": "O 85%"}, {"frequency_cm-1": 236, "symmetry": "A", "area_percent_of_strongest": 2, "kinetic_energy_and_motion": "Sr 59%, O 21%, Ta 20%"}, {"frequency_cm-1": 244, "symmetry": "A", "area_percent_of_strongest": "<1", "kinetic_energy_and_motion": "O 88%; bends TaO₆ groups"}, {"frequency_cm-1": 253, "symmetry": "A", "area_percent_of_strongest": "<1", "kinetic_energy_and_motion": "O 93%; bends TaO₆ groups"}, {"frequency_cm-1": 259, "symmetry": "A", "area_percent_of_strongest": "<1", "kinetic_energy_and_motion": "O 89%; bends TaO₆ groups"}, {"frequency_cm-1": 264, "symmetry": "A", "area_percent_of_strongest": 1, "kinetic_energy_and_motion": "O 92%"}, {"frequency_cm-1": 266, "symmetry": "A", "area_percent_of_strongest": "<1", "kinetic_energy_and_motion": "O 90%; bends TaO₆ groups"}, {"frequency_cm-1": 269, "symmetry": "A", "area_percent_of_strongest": "<1", "kinetic_energy_and_motion": "O 91%"}, {"frequency_cm-1": 272, "symmetry": "A", "area_percent_of_strongest": 1, "kinetic_energy_and_motion": "O 89%; bends TaO₆ groups"}, {"frequency_cm-1": 280, "symmetry": "A", "area_percent_of_strongest": "<1", "kinetic_energy_and_motion": "O 89%; bends TaO₆ groups"}, {"frequency_cm-1": 290, "symmetry": "A", "area_percent_of_strongest": 7, "kinetic_energy_and_motion": "O 78%, Ta 16%"}, {"frequency_cm-1": 293, "symmetry": "A", "area_percent_of_strongest": 6, "kinetic_energy_and_motion": "O 76%, Ta 21%; bends TaO₆ groups"}, {"frequency_cm-1": 297, "symmetry": "A", "area_percent_of_strongest": 20, "kinetic_energy_and_motion": "O 84%"}, {"frequency_cm-1": 298, "symmetry": "A", "area_percent_of_strongest": 9, "kinetic_energy_and_motion": "O 85%"}, {"frequency_cm-1": 305, "symmetry": "A", "area_percent_of_strongest": 5, "kinetic_energy_and_motion": "O 82%; bends TaO₆ groups"}, {"frequency_cm-1": 310, "symmetry": "A", "area_percent_of_strongest": 5, "kinetic_energy_and_motion": "O 84%"}, {"frequency_cm-1": 315, "symmetry": "A", "area_percent_of_strongest": 1, "kinetic_energy_and_motion": "O 79%, Ta 19%"}, {"frequency_cm-1": 328, "symmetry": "A", "area_percent_of_strongest": 3, "kinetic_energy_and_motion": "O 82%, Ta 17%; bends TaO₅ groups"}, {"frequency_cm-1": 330, "symmetry": "A", "area_percent_of_strongest": 4, "kinetic_energy_and_motion": "O 82%, Ta 17%; bends TaO₅ groups"}, {"frequency_cm-1": 335, "symmetry": "A", "area_percent_of_strongest": 2, "kinetic_energy_and_motion": "O 83%, Ta 16%; bends TaO₅ groups"}, {"frequency_cm-1": 337, "symmetry": "A", "area_percent_of_strongest": 1, "kinetic_energy_and_motion": "O 84%; bends TaO₅ groups"}, {"frequency_cm-1": 378, "symmetry": "A", "area_percent_of_strongest": 5, "kinetic_energy_and_motion": "O 95%; bends TaO₅ groups"}, {"frequency_cm-1": 384, "symmetry": "A", "area_percent_of_strongest": 9, "kinetic_energy_and_motion": "O 93%"}, {"frequency_cm-1": 393, "symmetry": "A", "area_percent_of_strongest": 18, "kinetic_energy_and_motion": "O 98%; bends TaO₆ groups"}, {"frequency_cm-1": 395, "symmetry": "A", "area_percent_of_strongest": 25, "kinetic_energy_and_motion": "O 99%; bends TaO₆ groups"}, {"frequency_cm-1": 396, "symmetry": "A", "area_percent_of_strongest": 22, "kinetic_energy_and_motion": "O 98%"}, {"frequency_cm-1": 397, "symmetry": "A", "area_percent_of_strongest": 15, "kinetic_energy_and_motion": "O 99%; bends TaO₆ groups"}, {"frequency_cm-1": 399, "symmetry": "A", "area_percent_of_strongest": 26, "kinetic_energy_and_motion": "O 99%; bends TaO₆ groups"}, {"frequency_cm-1": 401, "symmetry": "A", "area_percent_of_strongest": 18, "kinetic_energy_and_motion": "O 98%; bends TaO₆ groups"}, {"frequency_cm-1": 415, "symmetry": "A", "area_percent_of_strongest": 15, "kinetic_energy_and_motion": "O 95%; bends TaO₆ groups"}, {"frequency_cm-1": 429, "symmetry": "A", "area_percent_of_strongest": 4, "kinetic_energy_and_motion": "O 97%; bends TaO₆ groups"}, {"frequency_cm-1": 437, "symmetry": "A", "area_percent_of_strongest": 12, "kinetic_energy_and_motion": "O 97%; bends TaO₆ groups"}, {"frequency_cm-1": 470, "symmetry": "A", "area_percent_of_strongest": 4, "kinetic_energy_and_motion": "O 98%; bends TaO₅ groups"}, {"frequency_cm-1": 476, "symmetry": "A", "area_percent_of_strongest": 9, "kinetic_energy_and_motion": "O 99%; bends TaO₅ groups"}, {"frequency_cm-1": 487, "symmetry": "A", "area_percent_of_strongest": "<1", "kinetic_energy_and_motion": "O 98%; stretches Ta–O antisymmetrically"}, {"frequency_cm-1": 492, "symmetry": "A", "area_percent_of_strongest": "<1", "kinetic_energy_and_motion": "O 98%; stretches Ta–O antisymmetrically"}, {"frequency_cm-1": 501, "symmetry": "A", "area_percent_of_strongest": "<1", "kinetic_energy_and_motion": "O 98%; stretches Ta–O antisymmetrically"}, {"frequency_cm-1": 512, "symmetry": "A", "area_percent_of_strongest": "<1", "kinetic_energy_and_motion": "O 98%; stretches Ta–O antisymmetrically"}, {"frequency_cm-1": 518, "symmetry": "A", "area_percent_of_strongest": 2, "kinetic_energy_and_motion": "O 99%; stretches Ta–O antisymmetrically"}, {"frequency_cm-1": 522, "symmetry": "A", "area_percent_of_strongest": 1, "kinetic_energy_and_motion": "O 98%; stretches Ta–O antisymmetrically"}, {"frequency_cm-1": 533, "symmetry": "A", "area_percent_of_strongest": 4, "kinetic_energy_and_motion": "O 98%; stretches Ta–O antisymmetrically"}, {"frequency_cm-1": 534, "symmetry": "A", "area_percent_of_strongest": 4, "kinetic_energy_and_motion": "O 98%; stretches Ta–O antisymmetrically"}, {"frequency_cm-1": 537, "symmetry": "A", "area_percent_of_strongest": 3, "kinetic_energy_and_motion": "O 99%; stretches Ta–O antisymmetrically"}, {"frequency_cm-1": 546, "symmetry": "A", "area_percent_of_strongest": 3, "kinetic_energy_and_motion": "O 97%; stretches Ta–O antisymmetrically"}, {"frequency_cm-1": 551, "symmetry": "A", "area_percent_of_strongest": 3, "kinetic_energy_and_motion": "O 99%; stretches Ta–O antisymmetrically"}, {"frequency_cm-1": 557, "symmetry": "A", "area_percent_of_strongest": 5, "kinetic_energy_and_motion": "O 99%; stretches Ta–O antisymmetrically"}, {"frequency_cm-1": 590, "symmetry": "A", "area_percent_of_strongest": "<1", "kinetic_energy_and_motion": "O 95%; stretches Ta–O antisymmetrically"}, {"frequency_cm-1": 620, "symmetry": "A", "area_percent_of_strongest": 2, "kinetic_energy_and_motion": "O 94%; stretches Ta–O antisymmetrically"}, {"frequency_cm-1": 623, "symmetry": "A", "area_percent_of_strongest": 3, "kinetic_energy_and_motion": "O 94%; stretches Ta–O antisymmetrically"}, {"frequency_cm-1": 660, "symmetry": "A", "area_percent_of_strongest": "<1", "kinetic_energy_and_motion": "O 91%; stretches Ta–O antisymmetrically"}, {"frequency_cm-1": 715, "symmetry": "A", "area_percent_of_strongest": "<1", "kinetic_energy_and_motion": "O 90%; stretches Ta–O antisymmetrically"}, {"frequency_cm-1": 743, "symmetry": "A", "area_percent_of_strongest": 5, "kinetic_energy_and_motion": "O 89%; stretches Ta–O antisymmetrically"}, {"frequency_cm-1": 747, "symmetry": "A", "area_percent_of_strongest": 30, "kinetic_energy_and_motion": "O 99%; stretches Ta–O symmetrically"}, {"frequency_cm-1": 749, "symmetry": "A", "area_percent_of_strongest": 28, "kinetic_energy_and_motion": "O 99%; stretches Ta–O symmetrically"}, {"frequency_cm-1": 796, "symmetry": "A", "area_percent_of_strongest": 100, "kinetic_energy_and_motion": "O 99%; stretches Ta–O symmetrically"}, {"frequency_cm-1": 797, "symmetry": "A", "area_percent_of_strongest": 92, "kinetic_energy_and_motion": "O 99%; stretches Ta–O symmetrically"}], "optical_modes_by_where_symmetry_allows_them": {"Raman and infrared": "111A"}, "mean_electronic_permittivity": 3.62}, "structure": {"cell": {"a": 5.954, "b": 5.966, "c": 19.298, "alpha": 81.73, "beta": 82.44, "gamma": 60.07}, "sites": [["Sr", "1a", 0, 0, 0], ["Sr", "1a", 0.0256, 0.0806, 0.8167], ["Sr", "1a", 0.1771, 0.2619, 0.4031], ["Sr", "1a", 0.227, 0.3584, 0.2198], ["Sr", "1a", 0.3083, 0.3153, 0.031], ["Sr", "1a", 0.3883, 0.4431, 0.6894], ["Sr", "1a", 0.4731, 0.588, 0.5004], ["Sr", "1a", 0.5251, 0.634, 0.318], ["Sr", "1a", 0.6629, 0.7177, 0.9021], ["Sr", "1a", 0.6915, 0.7953, 0.7196], ["Sr", "1a", 0.8275, 0.8898, 0.53], ["Sr", "1a", 0.8763, 0.0434, 0.1891], ["Ta", "1a", 0.0281, 0.2448, 0.6099], ["Ta", "1a", 0.3413, 0.3997, 0.8602], ["Ta", "1a", 0.6735, 0.6795, 0.1099], ["Ta", "1a", 0.8482, 0.9567, 0.3596], ["O", "1a", 0.004, 0.6796, 0.1099], ["O", "1a", 0.0535, 0.5185, 0.796], ["O", "1a", 0.0815, 0.0699, 0.2971], ["O", "1a", 0.0965, 0.6712, 0.9241], ["O", "1a", 0.1481, 0.7036, 0.4169], ["O", "1a", 0.1602, 0.061, 0.5296], ["O", "1a", 0.1858, 0.4721, 0.5815], ["O", "1a", 0.2167, 0.1076, 0.6906], ["O", "1a", 0.2324, 0.1551, 0.9129], ["O", "1a", 0.4445, 0.6447, 0.8031], ["O", "1a", 0.4839, 0.8052, 0.0295], ["O", "1a", 0.5164, 0.0378, 0.1381], ["O", "1a", 0.5402, 0.5542, 0.1903], ["O", "1a", 0.5434, 0.2004, 0.3057], ["O", "1a", 0.5893, 0.1205, 0.7991], ["O", "1a", 0.6265, 0.2902, 0.925], ["O", "1a", 0.6256, 0.8415, 0.4226], ["O", "1a", 0.6985, 0.5753, 0.6103], ["O", "1a", 0.7523, 0.239, 0.4221], ["O", "1a", 0.8009, 0.0872, 0.6374], ["O", "1a", 0.8986, 0.3212, 0.0817], ["O", "1a", 0.9287, 0.6892, 0.2947]], "relaxed_in": "r²SCAN", "starting_structure": "a guess, made by putting other elements into another crystal's structure, and relaxing or resizing it with learned potentials"}, "ground_state": {"method": "r²SCAN", "program": "dft", "energy_above_hull_meV_per_atom": 0, "magnetic_order": "none"}, "notes_on_the_results": {"notes": ["Its lines under 50 cm⁻¹ aren't counted among the strongest, in the shares or in the efficiencies. They lie close to the laser's own line, and their areas go nearly as the inverse square of an unsure frequency. As calculated, and in percent of the strongest line above 50 cm⁻¹, those areas are 1 at 43 and 1 at 45 cm⁻¹.", "The line at 797 cm⁻¹ is 92% as strong as the strongest, so a small error could make them change places.", "A spectrum might not resolve the strongest and the line at 797.3 cm⁻¹. As one line, they would have an efficiency of 54.1 × 10⁻⁹ per cm and steradian, but only vibrations that symmetry makes equal count as one line here.", "In the vibration at 796 cm⁻¹, with the largest move of an atom taken as 0.1 Å, the first-order changes of length include 0.00 to +0.10 Å for Ta–O (1.88 to 2.03 Å long, and changing most at 1.88) and −0.07 to 0.00 Å for Sr–O (2.39 to 2.86 Å long, and changing most at 2.58).", "For the three strongest lines above 50 cm⁻¹, the sites with at least 15% of the kinetic energy are: O8 (36%) and O6 (35%) in the A line at 796 cm⁻¹; O11 (36%) and O13 (36%) in the A line at 797 cm⁻¹; O9 (22%), O10 (19%), O4 (17%) and O15 (16%) in the A line at 747 cm⁻¹. An element's sites are numbered in the structure's order."]}, "run_times": {"this_property": ["r²SCAN DFPT Γ-point phonons, permittivity and Born charges with their ground state (38 atoms, 16 k-points, further k-points of its own for the field's response): 9.2 min on 16 vCPUs (Intel Xeon).", "r²SCAN DFPT Raman tensors and χ⁽²⁾ with their ground state (38 atoms, 9 k-points, 32-point k-mesh for the density and further k-points of its own for the field's response): 25 min on 16 vCPUs (Intel Xeon).", "Together these used 9.0 vCPU-hours."]}}